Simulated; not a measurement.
{"material": "P6₃/mmc BaNiO₃(11-20) on P-4m2 HgCdTe₂(100) [zincblende (110)]", "family": "junctions of semiconductors and insulators", "design": {"substrate": "HgCdTe2", "film": "BaNiO3", "fit": 1}, "method": "One abrupt interface between two stoichiometric slabs in vacuum, at 0 K, with the film strained to the substrate. Indices are on the axes of each space group's standard setting. Each crystal was relaxed beforehand in r²SCAN+rVV10 in VASP. The learned potential PET-MAD ranked its faces and endings, and with D3 chose the arrangement, and but for magnetic metals and some other magnets set the film's thinning and inner displacements and each slab's far face, which DFT holds as they are. r²SCAN+rVV10 in our DFT code (PAW, 480 eV, dipole correction) relaxed up to 6 Å on each side of the interface, and the same atoms of each slab alone, for up to three pairs of endings. The values are those of the pair with the highest work of separation less the cost of its two cuts, which is the potential's less what the bare slabs gain in DFT. Band edges are those of the unstrained bulk crystals in HSE06, plus any spin–orbit shift from r²SCAN in VASP, lined up by the atoms' potentials in each slab's middle, and followed to the interface along any field there.", "check_against_measurements": {"summary": "The valence offsets were compared with published measurements on 103 pairs, whatever face was measured, and the conduction offsets on 40, many of them derived from measured gaps. They were 0.91 and 0.93 eV off (root mean square). Half of the valence offsets were within 0.38 eV, but 19 missed by over 1 eV, and the worst by 3.9 eV. Sorted afterwards, those with a face that is said to be made neutral by a partly filled plane, or with a warning of a field, did no better than predicting no change, and those with a gap of over 6 eV were about 1.2 eV off. The work and the dipole are unchecked. About a fifth of the library was added after this comparison: most of its magnets, ordered alloys and semimetals, every crystal of over 24 atoms, and those with Pr, Nd or a noble gas.", "properties": {"valence offset": {"bar": "missed, with a mean error in a change of 0.92 eV, against a bar of 0.35 and 1.76 for predicting no change", "least_change_taken_as_resolved": "0.95 eV"}, "conduction offset": {"bar": "missed, with a mean error in a change of 0.70 eV, against a bar of 0.35 and 1.42 for predicting no change", "least_change_taken_as_resolved": "0.95 eV"}}}, "warnings": ["Spin–orbit coupling may close or invert HgCdTe₂'s gap, which these edges don't allow for, so they may be out by a few tenths of an eV.", "Under this face, HgCdTe₂'s ordered cell has planes with unlike shares of Hg and Cd, where a random alloy's are alike. So its bare levels and the values belong to this ordering and ending, and needn't be the alloy's.", "HgCdTe₂ is a small ordered cell, which stands for a crystal whose mixed atoms are usually disordered. Its gap and band edges may differ from a random one's by a few tenths of an eV.", "Nothing tests how far the two crystals would react in time, or whether this interface could be grown. Other faces, endings or oxygen contents can give very different values."], "caution": "Some of these results are doubtful; see the notes after them.", "substrate": {"formula": "HgCdTe2", "space_group": "P-4m2", "lattice_lengths_A": [4.609, 4.609, 6.555], "face": "(100)", "cells_in_the_ending": 1, "outer_planes_before_relaxing": "CdTe, HgTe at 2.3 Å", "on_the_relaxed_bare_face": "each element's outermost atom lies at a depth of 0.0 Å for Te, 0.8 Å for Cd and 2.4 Å for Hg", "hse06_gap_eV": 0.43, "r2scan_rvv10_gap_without_spin_orbit_coupling_eV": 0.29, "spin_orbit_coupling_included": true, "bare_ionisation_energy_eV": 5.1, "bare_electron_affinity_eV": 4.67}, "film": {"formula": "BaNiO3", "space_group": "P6_3/mmc", "lattice_lengths_A": [5.616, 5.616, 4.764], "face": "(11-20)", "cells_in_the_ending": 1, "outer_planes_before_relaxing": "O₂, Ba₂Ni₂O₂ at 1.2 Å, O₂ at 2.5 Å, O₂ at 2.8 Å", "on_the_relaxed_bare_face": "each element's outermost atom lies at a depth of 0.0 Å for O, 1.2 Å for Ni and 1.2 Å for Ba", "note": "The lattice lengths are the unstrained crystal's, and the bare levels the strained film's.", "hse06_gap_eV": 3.2, "r2scan_rvv10_gap_without_spin_orbit_coupling_eV": 1.62, "spin_orbit_coupling_included": true, "bare_ionisation_energy_eV": 7.12, "bare_electron_affinity_eV": 3.92}, "fit": "2 cells of BaNiO₃(11-20) on 3 of HgCdTe₂(100), with [0001] along [010], in 90.6 Å² and 220 atoms; the film is strained by +1.1% and −3.2% in the plane and +0.4% along its normal", "values": {"valence_offset_eV": -2.05, "conduction_offset_eV": 0.71, "work_of_separation_J_per_m2": 0.48, "shortest_distance_across_A": 2.05, "interface_dipole_eV": -0.04, "alignment": "straddling (type I), with the lower conduction edge in HgCdTe₂ and the higher valence edge in HgCdTe₂"}, "standard_errors": {}, "definitions": {"valence_offset_eV": "The film's valence edge less the substrate's.", "conduction_offset_eV": "The film's conduction edge less the substrate's.", "work_of_separation_J_per_m2": "The energy to part the interface into two relaxed slabs, with the film still strained.", "shortest_distance_across_A": "The shortest distance between an atom of the substrate and one of the film.", "interface_dipole_eV": "How far joining raises the film's levels against the substrate's, from where a common vacuum level puts them."}, "search": ["the learned potential PET-MAD, with D3's dispersion, relaxed 32 placings of 2 pairs of endings, and has a work of separation of 0.61 J/m² for this one", "HgCdTe₂ ends, before relaxing and in one cell of its face, in CdTe, HgTe at 2.3 Å", "BaNiO₃ ends, before relaxing and in one cell of its face, in O₂, Ba₂Ni₂O₂ at 1.2 Å, O₂ at 2.5 Å, O₂ at 2.8 Å", "HgCdTe₂'s indices are on its ordered cell's axes, and its (100) is the (110) face of its parent zincblende"], "other_endings": ["in the same DFT with HgCdTe₂ ending in HgTe, CdTe at 2.3 Å, which ranks 0.08 J/m² behind: valence offset −1.79 eV, conduction offset +0.97 eV, dipole +0.12 eV and work of separation 0.40 J/m², with a bare ionisation energy of 5.21 eV for HgCdTe₂ and O–Te nearest across (its joined cell's furthest atom, of Hg, moved 1.62 Å; less sure, for next to no gap in the joined cell, states deep in a bare slab's gap and a rearranged joined cell)"], "bonding": "shortest distance across 2.05 Å (O–Te, the film's atom first); contacts within 1.17 times their covalent radii and 0.7 Å of both atoms' shortest: O–Te 1.1 per nm² at 2.05 Å, O–Cd 2.2 per nm² at 2.23–2.31 Å, Ba–Te 3.3 per nm² at 3.38–3.75 Å, Ba–Cd 1.1 per nm² at 4.11 Å", "structure": {"cell_A": [[4.609, 0.0, 0.0], [0.0, 19.666, 0.0], [0.0, 0.0, 60.48]], "symbols": "Hg Te Cd Te Hg Te Cd Te Hg Te Cd Te Hg Te Cd Te Hg Te Cd Te Hg Te Cd Te Hg Te Cd Te Hg Te Cd Te Hg Te Cd Te Hg Te Cd Te Hg Te Cd Te Hg Te Cd Te Hg Te Cd Te Hg Te Cd Te Hg Te Cd Te O O Ba Ba Ni Ni O O O O O O Ba Ba Ni Ni O O O O O O Ba Ba Ni Ni O O O O O O Ba Ba Ni Ni O O O O O O Ba Ba Ni Ni O O O O O O Ba Ba Ni Ni O O O O O O Ba Ba Ni Ni O O O O O O Ba Ba Ni Ni O O O O O O Ba Ba Ni Ni O O O O O O Ba Ba Ni Ni O O O O O O Ba Ba Ni Ni O O O O O O Ba Ba Ni Ni O O O O O O Ba Ba Ni Ni O O O O O O Ba Ba Ni Ni O O O O O O Ba Ba Ni Ni O O O O O O Ba Ba Ni Ni O O O O", "substrate_atoms": 60, "positions_from_the_learned_potential_A": [[4.61, 19.22, 8.58], [2.3, 4.78, 7.78], [2.31, 3.36, 10.22], [0.0, 1.7, 10.32], [0.0, 0.0, 12.6], [2.3, 4.91, 12.6], [2.3, 3.28, 14.9], [0.0, 1.65, 14.9], [0.0, 0.0, 17.21], [2.3, 4.91, 17.21], [2.3, 3.28, 19.51], [0.0, 1.65, 19.51], [0.0, 0.0, 21.82], [2.3, 4.91, 21.82], [2.3, 3.28, 24.12], [0.0, 1.65, 24.12], [4.58, 19.49, 26.33], [2.47, 4.83, 26.41], [2.18, 2.6, 27.99], [4.5, 1.5, 28.95], [4.61, 6.11, 8.58], [2.3, 11.33, 7.78], [2.31, 9.91, 10.22], [0.0, 8.26, 10.32], [0.0, 6.56, 12.6], [2.3, 11.46, 12.6], [2.3, 9.83, 14.9], [0.0, 8.2, 14.9], [0.0, 6.56, 17.21], [2.3, 11.46, 17.21], [2.3, 9.83, 19.51], [0.0, 8.2, 19.51], [0.0, 6.56, 21.82], [2.3, 11.46, 21.82], [2.3, 9.83, 24.12], [0.0, 8.2, 24.12], [0.23, 6.35, 26.16], [2.41, 11.44, 26.48], [2.12, 9.5, 28.4], [4.45, 7.95, 28.49], [4.61, 12.66, 8.58], [2.3, 17.89, 7.78], [2.31, 16.47, 10.22], [0.0, 14.81, 10.32], [0.0, 13.11, 12.6], [2.3, 18.02, 12.6], [2.3, 16.39, 14.9], [0.0, 14.76, 14.9], [0.0, 13.11, 17.21], [2.3, 18.02, 17.21], [2.3, 16.39, 19.51], [0.0, 14.76, 19.51], [0.0, 13.11, 21.82], [2.3, 18.02, 21.82], [2.3, 16.39, 24.12], [0.0, 14.76, 24.12], [0.21, 13.22, 26.53], [2.28, 17.96, 26.55], [2.19, 16.68, 29.24], [4.53, 14.99, 28.58], [2.16, 13.69, 52.7], [4.46, 2.4, 52.7], [2.17, 15.96, 51.46], [4.47, 0.12, 51.46], [3.31, 3.12, 51.51], [1.01, 3.12, 51.51], [4.47, 14.44, 51.47], [2.16, 1.64, 51.48], [4.47, 2.37, 50.2], [2.16, 13.71, 50.2], [2.17, 18.6, 50.13], [4.47, 17.15, 50.13], [2.17, 1.52, 48.7], [4.48, 14.56, 48.7], [3.32, 17.87, 48.84], [1.02, 17.87, 48.85], [4.48, 19.33, 48.82], [2.17, 16.42, 48.83], [4.48, 17.16, 47.58], [2.17, 18.59, 47.58], [2.17, 13.68, 47.17], [4.47, 2.4, 47.17], [2.17, 16.23, 45.9], [4.48, 19.52, 45.9], [3.32, 3.12, 45.9], [1.02, 3.12, 45.9], [4.48, 14.41, 45.9], [2.17, 1.67, 45.91], [4.47, 2.4, 44.64], [2.17, 13.68, 44.64], [2.17, 18.6, 44.35], [4.47, 17.15, 44.35], [2.17, 1.48, 43.08], [4.48, 14.6, 43.08], [3.32, 17.87, 43.08], [1.02, 17.87, 43.08], [4.48, 19.32, 43.08], [2.17, 16.42, 43.09], [4.47, 17.15, 41.82], [2.17, 18.6, 41.82], [2.17, 13.68, 41.53], [4.47, 2.4, 41.53], [2.17, 16.23, 40.26], [4.48, 19.52, 40.26], [3.32, 3.12, 40.26], [1.02, 3.12, 40.26], [4.48, 14.41, 40.26], [2.17, 1.67, 40.27], [4.47, 2.4, 39.0], [2.17, 13.68, 39.0], [2.17, 18.6, 38.71], [4.47, 17.15, 38.71], [2.17, 1.48, 37.44], [4.48, 14.6, 37.44], [3.32, 17.87, 37.44], [1.02, 17.87, 37.44], [4.48, 19.32, 37.44], [2.17, 16.42, 37.45], [4.47, 17.15, 36.18], [2.17, 18.6, 36.18], [2.17, 13.67, 35.83], [4.47, 2.43, 35.76], [2.16, 16.27, 34.68], [4.46, 19.49, 34.66], [3.32, 3.14, 34.49], [1.02, 3.14, 34.49], [4.48, 14.41, 34.61], [2.17, 1.68, 34.52], [4.47, 2.41, 33.2], [2.17, 13.69, 33.29], [2.14, 18.59, 33.11], [4.45, 17.11, 33.12], [2.16, 1.23, 31.86], [4.47, 14.78, 31.96], [3.3, 17.85, 31.83], [0.98, 17.85, 31.83], [4.45, 19.32, 31.88], [2.14, 16.37, 31.77], [4.44, 17.12, 30.58], [2.14, 18.53, 30.56], [2.16, 3.85, 52.7], [4.46, 12.23, 52.7], [2.17, 6.13, 51.46], [4.47, 9.96, 51.46], [3.31, 12.96, 51.51], [1.01, 12.96, 51.51], [4.47, 4.61, 51.47], [2.16, 11.47, 51.48], [4.47, 12.2, 50.2], [2.16, 3.88, 50.2], [2.17, 8.77, 50.13], [4.47, 7.32, 50.13], [2.17, 11.36, 48.7], [4.48, 4.72, 48.7], [3.32, 8.04, 48.84], [1.02, 8.04, 48.85], [4.48, 9.5, 48.82], [2.17, 6.58, 48.83], [4.48, 7.33, 47.58], [2.17, 8.76, 47.58], [2.17, 3.85, 47.17], [4.47, 12.23, 47.17], [2.17, 6.4, 45.9], [4.48, 9.68, 45.9], [3.32, 12.96, 45.9], [1.02, 12.96, 45.9], [4.48, 4.58, 45.9], [2.17, 11.51, 45.91], [4.47, 12.24, 44.64], [2.17, 3.85, 44.64], [2.17, 8.76, 44.35], [4.47, 7.32, 44.35], [2.17, 11.32, 43.08], [4.48, 4.77, 43.08], [3.32, 8.04, 43.08], [1.02, 8.04, 43.08], [4.48, 9.49, 43.08], [2.17, 6.59, 43.09], [4.47, 7.32, 41.82], [2.17, 8.76, 41.82], [2.17, 3.85, 41.53], [4.47, 12.23, 41.53], [2.17, 6.4, 40.26], [4.48, 9.68, 40.26], [3.32, 12.96, 40.26], [1.02, 12.96, 40.26], [4.48, 4.58, 40.26], [2.17, 11.51, 40.27], [4.47, 12.24, 39.0], [2.17, 3.85, 39.0], [2.17, 8.76, 38.71], [4.47, 7.32, 38.71], [2.17, 11.32, 37.44], [4.48, 4.77, 37.44], [3.32, 8.04, 37.44], [1.02, 8.04, 37.44], [4.48, 9.49, 37.44], [2.17, 6.59, 37.45], [4.47, 7.32, 36.18], [2.17, 8.76, 36.18], [2.17, 3.86, 35.76], [4.48, 12.22, 35.82], [2.17, 6.42, 34.64], [4.47, 9.65, 34.69], [3.32, 12.95, 34.57], [1.02, 12.95, 34.57], [4.47, 4.61, 34.5], [2.17, 11.49, 34.57], [4.48, 12.23, 33.27], [2.17, 3.86, 33.19], [2.18, 8.8, 33.08], [4.48, 7.32, 33.01], [2.18, 11.18, 31.99], [4.47, 4.93, 31.87], [3.33, 8.12, 31.77], [1.03, 8.11, 31.77], [4.48, 9.59, 31.82], [2.18, 6.62, 31.77], [4.48, 7.34, 30.46], [2.18, 8.95, 30.56]], "relaxed_positions_A": [[4.61, 19.22, 8.58], [2.3, 4.78, 7.78], [2.31, 3.36, 10.22], [0.0, 1.7, 10.32], [0.0, 0.0, 12.6], [2.3, 4.91, 12.6], [2.3, 3.28, 14.9], [0.0, 1.65, 14.9], [0.0, 0.0, 17.21], [2.3, 4.91, 17.21], [2.3, 3.28, 19.51], [0.0, 1.65, 19.51], [0.0, 0.0, 21.82], [2.3, 4.91, 21.82], [2.3, 3.28, 24.12], [0.0, 1.65, 24.12], [4.59, 19.48, 26.29], [2.58, 4.79, 26.4], [2.17, 2.61, 27.99], [4.5, 1.48, 28.95], [4.61, 6.11, 8.58], [2.3, 11.33, 7.78], [2.31, 9.91, 10.22], [0.0, 8.26, 10.32], [0.0, 6.56, 12.6], [2.3, 11.46, 12.6], [2.3, 9.83, 14.9], [0.0, 8.2, 14.9], [0.0, 6.56, 17.21], [2.3, 11.46, 17.21], [2.3, 9.83, 19.51], [0.0, 8.2, 19.51], [0.0, 6.56, 21.82], [2.3, 11.46, 21.82], [2.3, 9.83, 24.12], [0.0, 8.2, 24.12], [0.37, 6.37, 26.15], [2.36, 11.4, 26.51], [2.11, 9.35, 28.43], [4.43, 7.78, 28.51], [4.61, 12.66, 8.58], [2.3, 17.89, 7.78], [2.31, 16.47, 10.22], [0.0, 14.81, 10.32], [0.0, 13.11, 12.6], [2.3, 18.02, 12.6], [2.3, 16.39, 14.9], [0.0, 14.76, 14.9], [0.0, 13.11, 17.21], [2.3, 18.02, 17.21], [2.3, 16.39, 19.51], [0.0, 14.76, 19.51], [0.0, 13.11, 21.82], [2.3, 18.02, 21.82], [2.3, 16.39, 24.12], [0.0, 14.76, 24.12], [0.11, 13.15, 26.51], [2.29, 17.95, 26.56], [2.26, 16.64, 29.24], [4.59, 14.87, 28.64], [2.15, 13.71, 52.7], [4.46, 2.42, 52.7], [2.17, 15.99, 51.46], [4.46, 0.15, 51.46], [3.31, 3.15, 51.51], [1.0, 3.15, 51.51], [4.46, 14.47, 51.47], [2.16, 1.67, 51.48], [4.46, 2.39, 50.2], [2.16, 13.74, 50.2], [2.17, 18.63, 50.13], [4.47, 17.17, 50.13], [2.16, 1.55, 48.7], [4.47, 14.58, 48.7], [3.32, 17.9, 48.84], [1.01, 17.9, 48.85], [4.47, 19.36, 48.82], [2.17, 16.44, 48.83], [4.47, 17.18, 47.58], [2.17, 18.62, 47.58], [2.17, 13.71, 47.17], [4.47, 2.43, 47.17], [2.17, 16.26, 45.9], [4.47, 19.54, 45.9], [3.32, 3.15, 45.9], [1.01, 3.15, 45.9], [4.47, 14.43, 45.9], [2.17, 1.7, 45.91], [4.47, 2.43, 44.64], [2.17, 13.71, 44.64], [2.17, 18.62, 44.35], [4.47, 17.18, 44.35], [2.17, 1.51, 43.08], [4.47, 14.63, 43.08], [3.32, 17.9, 43.08], [1.01, 17.9, 43.08], [4.47, 19.35, 43.08], [2.17, 16.45, 43.09], [4.47, 17.18, 41.82], [2.17, 18.62, 41.82], [2.17, 13.71, 41.53], [4.47, 2.43, 41.53], [2.17, 16.26, 40.26], [4.47, 19.54, 40.26], [3.32, 3.15, 40.26], [1.01, 3.15, 40.26], [4.47, 14.43, 40.26], [2.17, 1.7, 40.27], [4.47, 2.43, 39.0], [2.17, 13.71, 39.0], [2.17, 18.62, 38.71], [4.47, 17.18, 38.71], [2.17, 1.51, 37.44], [4.47, 14.63, 37.44], [3.32, 17.9, 37.44], [1.01, 17.9, 37.44], [4.47, 19.35, 37.44], [2.17, 16.45, 37.45], [4.47, 17.18, 36.18], [2.17, 18.62, 36.18], [2.17, 13.7, 35.87], [4.47, 2.45, 35.79], [2.16, 16.28, 34.68], [4.47, 19.52, 34.65], [3.32, 3.16, 34.51], [1.02, 3.16, 34.51], [4.47, 14.45, 34.65], [2.17, 1.69, 34.54], [4.47, 2.43, 33.23], [2.17, 13.73, 33.32], [2.14, 18.61, 33.12], [4.45, 17.15, 33.14], [2.16, 1.27, 31.87], [4.46, 14.77, 32.02], [3.3, 17.87, 31.85], [0.99, 17.86, 31.84], [4.45, 19.31, 31.89], [2.15, 16.38, 31.8], [4.44, 17.13, 30.63], [2.15, 18.52, 30.57], [2.15, 3.88, 52.7], [4.46, 12.26, 52.7], [2.17, 6.15, 51.46], [4.46, 9.98, 51.46], [3.31, 12.98, 51.51], [1.0, 12.98, 51.51], [4.46, 4.63, 51.47], [2.16, 11.5, 51.48], [4.46, 12.23, 50.2], [2.16, 3.91, 50.2], [2.17, 8.79, 50.13], [4.47, 7.34, 50.13], [2.16, 11.38, 48.7], [4.47, 4.75, 48.7], [3.32, 8.07, 48.84], [1.01, 8.07, 48.85], [4.47, 9.53, 48.82], [2.17, 6.61, 48.83], [4.47, 7.35, 47.58], [2.17, 8.78, 47.58], [2.17, 3.87, 47.17], [4.47, 12.26, 47.17], [2.17, 6.43, 45.9], [4.47, 9.71, 45.9], [3.32, 12.98, 45.9], [1.01, 12.98, 45.9], [4.47, 4.6, 45.9], [2.17, 11.53, 45.91], [4.47, 12.26, 44.64], [2.17, 3.87, 44.64], [2.17, 8.79, 44.35], [4.47, 7.34, 44.35], [2.17, 11.34, 43.08], [4.47, 4.79, 43.08], [3.32, 8.07, 43.08], [1.01, 8.07, 43.08], [4.47, 9.52, 43.08], [2.17, 6.62, 43.09], [4.47, 7.35, 41.82], [2.17, 8.79, 41.82], [2.17, 3.87, 41.53], [4.47, 12.26, 41.53], [2.17, 6.43, 40.26], [4.47, 9.71, 40.26], [3.32, 12.98, 40.26], [1.01, 12.98, 40.26], [4.47, 4.6, 40.26], [2.17, 11.53, 40.27], [4.47, 12.26, 39.0], [2.17, 3.87, 39.0], [2.17, 8.79, 38.71], [4.47, 7.34, 38.71], [2.17, 11.34, 37.44], [4.47, 4.79, 37.44], [3.32, 8.07, 37.44], [1.01, 8.07, 37.44], [4.47, 9.52, 37.44], [2.17, 6.62, 37.45], [4.47, 7.35, 36.18], [2.17, 8.79, 36.18], [2.17, 3.88, 35.77], [4.47, 12.25, 35.86], [2.17, 6.47, 34.62], [4.47, 9.68, 34.65], [3.32, 12.99, 34.61], [1.01, 12.99, 34.61], [4.47, 4.62, 34.52], [2.17, 11.53, 34.61], [4.47, 12.27, 33.31], [2.17, 3.88, 33.21], [2.17, 8.89, 33.19], [4.48, 7.35, 33.06], [2.17, 11.21, 31.97], [4.47, 5.0, 31.87], [3.32, 8.15, 31.84], [1.03, 8.15, 31.83], [4.48, 9.61, 31.86], [2.18, 6.66, 31.83], [4.48, 7.37, 30.52], [2.18, 8.96, 30.63]], "largest_force_eV_per_A": 0.069}, "notes_on_the_results": {"warnings": ["Alone, the slab of BaNiO₃ has states deep in its gap, as a face that isn't fully reconstructed does. Its bare levels, the dipole and the work may therefore be far from a real surface's, and so may the line-up where the crystals hardly bond.", "The joined cell has next to no gap in r²SCAN, so the offsets depend on how the states there are filled."]}, "run_times": ["structure search with the learned potential PET-MAD and D3 (220 atoms): 470 s on 16 vCPUs (AMD EPYC).", "r²SCAN+rVV10 potentials and edges of a bulk crystal in our DFT code, 2 runs (4 to 10 atoms): 4 to 5 s each on 16 vCPUs (AMD EPYC).", "HSE06 band edges of a bulk crystal in our DFT code, 2 runs (4 to 10 atoms): 8 to 9 s each on 16 vCPUs (AMD EPYC).", "r²SCAN+rVV10 relaxation of a slab in our DFT code, 6 runs (60 to 220 atoms): 148 to 3,839 s each on 16 vCPUs (AMD EPYC, Intel Xeon).", "r²SCAN+rVV10 single point of a slab in our DFT code, 2 runs (220 atoms): 394 to 1,150 s each on 60 vCPUs (AMD EPYC).", "r²SCAN+rVV10 single point of a slab in our DFT code, 3 runs (60 to 160 atoms): 81 to 154 s each on 16 vCPUs (AMD EPYC)."]}